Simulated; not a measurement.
{"material": "Fddd TiSi₂(001) on P6₃mc PbI₂(0001) [4H polytype]", "family": "metals on semiconductors and insulators", "design": {"substrate": "PbI2", "film": "TiSi2", "fit": 1}, "method": "One abrupt interface between two stoichiometric slabs in vacuum, at 0 K, with the film strained to the substrate. Indices are on the axes of each space group's standard setting. Each crystal was relaxed beforehand in r²SCAN+rVV10 in VASP. The learned potential PET-MAD ranked its faces and endings, and with D3 chose the arrangement, and but for magnetic metals and some other magnets set the film's thinning and inner displacements and each slab's far face, which DFT holds as they are. r²SCAN+rVV10 in our DFT code (PAW, 480 eV, dipole correction) relaxed up to 6 Å on each side of the interface, and the same atoms of each slab alone, for up to three pairs of endings. The values are those of the pair with the highest work of separation less the cost of its two cuts, which is the potential's less what the bare slabs gain in DFT. Band edges are those of the unstrained bulk crystals in HSE06, plus any spin–orbit shift, lined up by the atoms' potentials in each slab's middle, and followed to the interface along any field there. The spin–orbit shifts of PbI₂ are HSE06's own, on that build. They're how far the whole zone's edges move, against the mean potential, when the coupling is turned on.", "check_against_measurements": {"summary": "The barriers were compared with published measurements on 249 pairs, whatever face was measured and with a pair's two barriers related by its measured gap, and were 0.45 eV off for electrons and 0.53 for holes (root mean square), with the largest misses on wide gaps. Their differences between two substrates under one metal beat predicting none, though for electrons only narrowly without the gaps of over 5 eV, but those between two metals on one substrate didn't: they were 0.44 eV off against 0.38, though 70% of those measured at 0.2 eV or more had the right sign. The works were compared with those of 62 pairs, mostly from liquid drops on ceramics or glass and then raised by 28% (the median by which the solid metals' calculated surface energies exceed their liquids' measured surface tensions), and were 0.76 J/m² too high on average, most of all on nitrides, SiC and diamond, and their differences were worse than predicting none (1.04 against 0.54 J/m²). The dipole is unchecked. Where two metals' barriers were calculated to differ by 0.65 eV or more, the measured difference was typically a third of that, so a ranking of metals is the calculation's, and may not hold in real contacts. The 25 electron barriers that were calculated at 0.6 eV or less, with 1.5 eV or more for holes, were 0.5 eV too low on average. About a fifth of the library was added after this comparison: most of its magnets, ordered alloys and semimetals, every crystal of over 24 atoms, and those with Pr, Nd or a noble gas. Eleven electron barriers with those metals, seven of them Cr's, were then 0.77 eV off, or 0.43 without Cr on BN, which was 2.2 eV too low. Three more were stopped unfinished.", "properties": {"electron barrier": {"bar": "missed, with an error in a change of substrate of 0.63 eV, against a bar of 0.40 and 1.31 for predicting no change", "least_change_taken_as_resolved": "0.65 eV"}, "hole barrier": {"bar": "missed, with an error in a change of substrate of 0.80 eV, against a bar of 0.40 and 1.71 for predicting no change", "least_change_taken_as_resolved": "0.8 eV"}}, "failed": {"a barrier's change between two metals on one substrate": "an error of 0.44 eV, against a bar of 0.40 and 0.38 for predicting no change", "work of separation": "an error in a change of 1.04 J/m², against a bar of 0.45 and 0.54 for predicting no change"}}, "known_limit": "Against measurements of liquid metals on crystals with a gap, this method's works of separation did worse than predicting no change. They are those of ideal, clean faces, and can be many times the measured ones, above all on diamond, SiC and nitrides.", "warnings": ["Nothing tests how far the two crystals would react in time, or whether this interface could be grown. Other faces, endings or oxygen contents can give very different values."], "caution": "Some of these results are doubtful; see the notes after them.", "substrate": {"formula": "PbI2", "space_group": "P6_3mc", "lattice_lengths_A": [4.57, 4.57, 14.122], "face": "(0001)", "cells_in_the_ending": 1, "outer_planes_before_relaxing": "I, Pb at 1.9 Å", "on_the_relaxed_bare_face": "each element's outermost atom lies at a depth of 0.0 Å for I and 1.9 Å for Pb", "hse06_gap_eV": 2.05, "r2scan_rvv10_gap_without_spin_orbit_coupling_eV": 2.59, "spin_orbit_coupling_included": true, "bare_ionisation_energy_eV": 6.45, "bare_electron_affinity_eV": 4.4}, "film": {"formula": "TiSi2", "space_group": "Fddd", "lattice_lengths_A": [4.777, 8.226, 8.508], "face": "(001)", "cells_in_the_ending": 1, "outer_planes_before_relaxing": "TiSi₂, TiSi₂ at 2.1 Å", "on_the_relaxed_bare_face": "each element's outermost atom lies at a depth of 0.0 Å for Ti and 0.1 Å for Si", "note": "The lattice lengths are the unstrained crystal's, and the bare levels the strained film's.", "bare_work_function_eV": 3.8}, "fit": "1 cell of TiSi₂(001) on 1 of PbI₂(0001), with [1-10] along [11-20], in 18.1 Å² and 30 atoms; the film is strained by −3.8% and −4.3% in the plane and +2.0% along its normal", "values": {"electron_barrier_eV": null, "hole_barrier_eV": null, "work_of_separation_J_per_m2": 0.56, "shortest_distance_across_A": 2.95, "interface_dipole_eV": null}, "standard_errors": {"electron_barrier_eV": null, "hole_barrier_eV": null, "interface_dipole_eV": null}, "definitions": {"electron_barrier_eV": "The substrate's conduction edge less the Fermi level.", "hole_barrier_eV": "The Fermi level less the substrate's valence edge.", "work_of_separation_J_per_m2": "The energy to part the interface into two relaxed slabs, with the film still strained.", "shortest_distance_across_A": "The shortest distance between an atom of the substrate and one of the film.", "interface_dipole_eV": "How far joining raises the film's levels against the substrate's, from where a common vacuum level puts them.", "standard_errors": "Rough allowances for tied endings, a field in a slab, charge in r²SCAN's bands or a semimetal's gap on the k-mesh. They aren't statistical, and leave out the method's own error."}, "search": ["the learned potential PET-MAD, with D3's dispersion, relaxed 32 placings, and has a work of separation of 0.71 J/m² for this one", "PbI₂ ends, before relaxing and in one cell of its face, in I, Pb at 1.9 Å", "TiSi₂ ends, before relaxing and in one cell of its face, in TiSi₂, TiSi₂ at 2.1 Å", "this PbI₂ is the 4H polytype, with four planes of anions to a repeat"], "other_endings": [], "bonding": "shortest distance across 2.95 Å (Ti–I, the film's atom first); contacts within 1.17 times their covalent radii and 0.7 Å of both atoms' shortest: Ti–I 5.5 per nm² at 2.95 Å", "structure": {"cell_A": [[4.57, 0.0, 0.0], [-2.285, 3.957, 0.0], [0.0, 0.0, 51.84]], "symbols": "I Pb I I Pb I I Pb I I Pb I Ti Si Si Ti Si Si Ti Si Si Ti Si Si Ti Si Si Ti Si Si", "substrate_atoms": 12, "positions_from_the_learned_potential_A": [[-0.0, 2.63, 6.59], [2.28, 1.31, 8.47], [2.28, 3.95, 10.35], [2.28, 1.32, 13.68], [-0.0, 2.64, 15.56], [0.0, 0.0, 17.44], [-0.0, 2.64, 20.74], [2.28, 1.32, 22.62], [0.0, 0.0, 24.5], [2.28, 1.37, 27.74], [-0.0, 2.69, 29.57], [0.01, 0.05, 31.49], [-1.13, 2.03, 45.25], [1.2, 0.73, 45.14], [1.11, 3.34, 45.13], [0.02, 0.06, 43.0], [2.28, 1.41, 43.02], [0.04, 2.66, 43.02], [2.3, 0.06, 40.87], [2.34, 2.68, 40.86], [-0.02, 1.39, 40.86], [1.16, 2.04, 38.71], [-1.16, 3.38, 38.73], [3.48, 0.69, 38.72], [-1.13, 2.04, 36.6], [1.18, 0.69, 36.55], [1.13, 3.39, 36.55], [0.02, 0.06, 34.32], [2.26, 1.37, 34.46], [0.05, 2.7, 34.46]], "relaxed_positions_A": [[-0.0, 2.63, 6.59], [2.28, 1.31, 8.47], [2.28, 3.95, 10.35], [2.28, 1.32, 13.68], [0.0, 2.64, 15.56], [0.0, 0.0, 17.44], [0.0, 2.64, 20.74], [2.28, 1.32, 22.62], [0.0, 0.0, 24.5], [2.29, 1.36, 27.68], [-0.02, 2.67, 29.53], [0.01, 0.05, 31.41], [-1.13, 2.03, 45.32], [1.2, 0.73, 45.21], [1.11, 3.34, 45.2], [0.01, 0.06, 43.07], [2.27, 1.41, 43.09], [0.03, 2.66, 43.09], [2.3, 0.06, 40.94], [2.34, 2.68, 40.92], [-0.02, 1.39, 40.92], [1.16, 2.03, 38.77], [-1.16, 3.38, 38.79], [3.48, 0.69, 38.79], [-1.13, 2.03, 36.64], [1.19, 0.69, 36.61], [1.13, 3.38, 36.61], [0.02, 0.05, 34.35], [2.28, 1.37, 34.49], [0.04, 2.69, 34.49]], "largest_force_eV_per_A": 0.01}, "notes_on_the_results": {"warnings": ["The Fermi level has reached r²SCAN's own conduction band, whose carriers hold it back, so the barriers are less sure. The edges are read just behind the relaxed atoms.", "The comparison with measurements had no search of the whole zone, and took every spin–orbit shift from r²SCAN, so it doesn't test how the edges of PbI₂ are found here."], "why_null": "Values of electron_barrier_eV, hole_barrier_eV and interface_dipole_eV that aren't known to be sound are left out."}, "run_times": ["structure search with the learned potential PET-MAD and D3 (30 atoms): 97 s on 16 vCPUs (AMD EPYC).", "r²SCAN+rVV10 potentials and edges of a bulk crystal in our DFT code (6 atoms): 5 s on 16 vCPUs (AMD EPYC).", "HSE06 band edges of a bulk crystal in our DFT code (6 atoms): 16 s on 16 vCPUs (AMD EPYC).", "r²SCAN+rVV10 relaxation of a slab in our DFT code, 3 runs (12 to 30 atoms): 30 to 76 s each on 16 vCPUs (AMD EPYC, Intel Xeon).", "r²SCAN+rVV10 single point of a slab in our DFT code, 3 runs (12 to 30 atoms): 23 to 130 s each on 16 vCPUs (AMD EPYC, Intel Xeon).", "HSE06 band edges of PbI₂, at listed points and over the zone, in our DFT code (6 atoms): 19 s on 16 vCPUs (Intel Xeon).", "HSE06 band edges of PbI₂ over the zone, without and with spin–orbit coupling, each started from r²SCAN, in our DFT code (6 atoms): 486 s on 16 vCPUs (Intel Xeon)."]}